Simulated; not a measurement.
{"formula": "LaYIr4Si4", "space_group": "P4/mmm", "property": "plasma frequency and Fermi velocity", "method": {"name": "r²SCAN", "program": "The DFT code and BoltzTraP2 26.3.1", "known_error": "In our tests on 28 metals, its plasma frequencies missed the measured ones by 13% in the median and were mostly too high, most of all in the magnets Fe and FeSn, at 1.7 and 2.6 times the measured."}, "notes": ["BoltzTraP2 interpolated the bands from 765 irreducible k-points. The sums over the Fermi surface are at 300 K, without spin–orbit coupling. The plasma frequency is Drude's, unscreened. All electrons are taken to have one mean free path λ, which isn't calculated. Correlations that make electrons heavier are left out."], "structure": {"cell": {"a": 4.092, "c": 10.162}, "sites": [["La", "1a", 0, 0, 0], ["Y", "1d", 0.5, 0.5, 0.5], ["Ir", "4i", 0, 0.5, 0.2568], ["Si", "2g", 0, 0, 0.3806], ["Si", "2h", 0.5, 0.5, 0.1327]], "relaxed_in": "r²SCAN", "starting_structure": "a guess, made by putting other elements into another crystal's structure, and relaxing or resizing it with learned potentials"}, "values": {"plasma_frequency_eV": 4.0, "rms_fermi_velocity_1e5_m_per_s": 5.62, "resistivity_times_mean_free_path_1e-16_ohm_m2": 19.9, "lowest_plasma_frequency_eV": 3.51, "highest_plasma_frequency_eV": 4.82, "resistivity_times_mean_free_path_along_best_axis_1e-16_ohm_m2": 15.7, "resistivity_times_mean_free_path_along_worst_axis_1e-16_ohm_m2": 23.0}, "ground_state": {"method": "r²SCAN", "program": "dft", "energy_above_hull_meV_per_atom": 0, "magnetic_order": "none"}, "notes_on_the_results": {"notes": ["The plasma frequency is 3.51 eV in the ab plane and 4.82 along c, with a root mean square of 4.00. On their own k-mesh, these sums have 0.33 states per eV and atom at the Fermi level.", "The resistivity times λ is 23.0 × 10⁻¹⁶ Ω m² in the ab plane and 15.7 along c, with a harmonic mean of 19.9."]}, "run_times": {"this_property": ["r²SCAN single point with band energies (10 atoms, 256 k-points, bands at 56 k-points): 20 s on 4 vCPUs (AMD EPYC).", "r²SCAN single point with band energies, 6 runs (10 atoms, 256 k-points): from 13 s (bands at 135 k-points) to 23 s (bands at 765 k-points) on 16 vCPUs (AMD EPYC), summing to 1.7 min.", "BoltzTraP2, band interpolation and Boltzmann transport, 4 runs (10 atoms): from 5 s (6 bands, 56 irreducible k-points) to 10 s (6 bands, 765 irreducible k-points) on 4 vCPUs (AMD EPYC), summing to 27 s.", "Together these used 30 vCPU-minutes."]}}